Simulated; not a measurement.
{"property": "nucleation of a metal on a surface: a small cluster, flat against heaped", "metal": "Ag", "atoms": 4, "substrate": "hydroxylated α-Al₂O₃(0001), with 15.3 bridging OH per nm²", "series": ["Ag clusters on hydroxylated α-Al₂O₃(0001), with 15.3 bridging OH per nm², by the number of atoms", "Clusters of 4 atoms on hydroxylated α-Al₂O₃(0001), with 15.3 bridging OH per nm², by the metal", "Clusters of 4 Ag atoms, by the substrate"], "slab": "The slab was cut from the bulk crystal, with 4 Al–O₃–Al layers, of which the lowest is held. Each outer Al was replaced by three H. Its back is bare and relaxed. Its cell has 154 atoms.", "method": "Plane-wave PAW DFT, with a dipole correction, a 2×2 k-mesh and 0.03 eV of Gaussian smearing, from which the energies are extrapolated to none. r²SCAN+rVV10 (cutoff 570 eV) chose the structures. PBEsol (510 eV) and rev-vdW-DF2 (510 eV) relaxed those again wherever they give a value, with no wider search. All are on r²SCAN+rVV10's lattice. HSE06+D3(BJ) (510 eV) gives single points on r²SCAN+rVV10's structures. In the DFT code each final energy had a search for lower electronic states with collinear spins, which doesn't try every magnetic order. There is no spin–orbit, zero-point or thermal term, and no vibrations were calculated. The free atom is in each method's lowest state, which needn't be the real atom's.", "search": "The learned potentials PET-MAD-S v1.6.0 and PET-OMat-S v1.0.0 (with D3) and a third one relaxed 470 random, grown and altered starts, and any that split or came within 4.3 Å of its periodic image was dropped. r²SCAN+rVV10 at 450 eV on a 1×1 k-mesh shifted off Γ began to relax 17 of their low structures, and went on with 8, of which 4 had the full settings. A potential also chose some of the relaxations' steps, but every structure here ends on DFT's own forces (at most 0.06 eV/Å, or 0.08 in the other relaxed methods).", "definitions": "A cluster is heaped if an atom sits on top of others, or stands over 1.2 Å above one and clearly further from the slab, so an upright one counts. Any other is called flat, and can be tilted, puckered or even three-dimensional. Either may be a saddle. One under which a bond of the slab has parted counts apart, as reacted. Reactions, alloying and defects weren't searched for. But for their difference, the energies are of the lower of flat and heaped, and a positive binding is a gain.", "known_errors": "This method missed our own marks against measurements. In r²SCAN+rVV10, dimers' binding on metals had a median error of 47% (0.09 eV; always guessing the measured median gives 34%), too strong in 6 of 14, with the right sign in 10 of 11 changes over 0.1 eV. Lone atoms' binding, nearly all on metals, had a median error of 26% (0.53 eV; always guessing the measured median gives 15%), too strong in 21 of 26, with the right sign in 48 of 62 changes over 0.1 eV. Whether the flat cluster of six is the lower gave the observed wetting in 50 of 59 pairs, and wrongly said 'wets' in 9 and 'does not wet' in 0, while guessing that metals alone are wetted gets 50. No nitride, silica or passivated face was among these. A search of twice the effort from another seed, on 25 random pairs of this sort, ended over 0.1 eV lower for 8 of 129 structures and as much higher for 1 (by at most 1.2 eV, or 11% of that one's binding against free atoms). It found 6 forms that the first hadn't, and missed 3. With a denser mesh (and a metal one layer thicker) or a wider sheet, the binding per atom of 12 clusters of four against free atoms moved by at most 0.09 eV (2%). Heaped less flat moved by at most 0.11 eV (10% of its mean size), but for one case whose new search missed the lowest heap, by 2.0 eV.", "note": "Its flat form's atoms differ in height by 0.9 Å, so that form isn't a level layer.", "energies_eV": {"heaped less flat, for the whole cluster (positive if flat is lower)": {"r²SCAN+rVV10": -0.1, "PBEsol": -0.22, "rev-vdW-DF2": -0.18, "HSE06+D3(BJ)": -0.07}, "binding per atom, against lone adatoms": {"r²SCAN+rVV10": 1.03, "PBEsol": 1.2, "rev-vdW-DF2": 1.04, "HSE06+D3(BJ)": 0.99}, "binding of the last atom, against a lone adatom": {"r²SCAN+rVV10": 1.72, "PBEsol": 1.94, "rev-vdW-DF2": 1.73}, "energy per atom over the bulk metal": {"r²SCAN+rVV10": 1.5, "PBEsol": 1.44, "rev-vdW-DF2": 1.25}, "binding per atom, against free atoms": {"r²SCAN+rVV10": 1.67, "PBEsol": 1.65, "rev-vdW-DF2": 1.52, "HSE06+D3(BJ)": 1.52}, "binding against two clusters, of 2 and 2 atoms": {"r²SCAN+rVV10": 0.95, "PBEsol": 0.96, "rev-vdW-DF2": 0.75, "HSE06+D3(BJ)": 0.83}}, "agreement_on_the_sign": {"heaped less flat, for the whole cluster (positive if flat is lower)": "all 4 methods agree", "binding per atom, against lone adatoms": "all 4 methods agree"}, "structures_in_r²SCAN+rVV10": {"surface_cell_ang": [[12.58, 0.0], [-6.29, 10.89]], "flat": {"shape": "three-dimensional", "raised_atoms": 0, "distances_between_neighbours_ang": [2.66, 2.7, 2.71, 2.73, 2.74], "each_atom's_nearest_in_the_slab_ang": ["H 2.47, O 2.54, H 2.77, H 2.81", "H 2.35", "O 2.41, H 2.42, H 2.58", "H 2.35"], "heights_over_the_clean_slab's_highest_atom_but_H_ang": [2.36, 3.1, 2.24, 3.1], "largest_move_of_a_slab_atom_but_H_ang": 0.07, "bader_charge_e": 0.07, "atoms'_Hirshfeld_moments_muB": [0.0, 0.0, 0.0, 0.0], "moment_of_the_cell_muB": 0.0, "highest_filled_and_lowest_empty_level_on_the_mesh_from_the_vacuum_eV": [-4.29, -2.97], "binding_within_the_cluster_lifted_off_and_frozen_eV": 4.83, "binding_of_that_frozen_cluster_to_the_slab_eV": 1.76, "distance_to_its_periodic_image_ang": 8.2, "atoms_from_its_middle_ang": ["Ag -1.01 -0.86 -0.34", "Ag 1.45 -1.70 0.40", "Ag 1.01 0.86 -0.46", "Ag -1.44 1.71 0.40"], "nearest_slab_atoms_ang": ["H 1.24 -1.27 -1.90", "H -0.85 1.49 -1.87", "O 1.70 1.64 -2.64", "H -1.12 -0.80 -2.81", "O -1.86 -1.43 -2.67", "H -3.18 0.40 -1.85", "H 0.25 -3.20 -1.85", "H 2.45 2.26 -2.62", "O 0.95 -0.99 -2.78", "H 0.25 3.44 -1.84", "O -0.87 1.23 -2.81", "H 3.79 -0.21 -1.84"]}, "heaped": {"shape": "planar", "raised_atoms": 3, "distances_between_neighbours_ang": [2.57, 2.68, 2.69, 2.73, 2.73], "each_atom's_nearest_in_the_slab_ang": ["H 4.08", "H 2.82, H 2.83", "O 2.21, H 2.52", "H 2.65, H 2.79"], "heights_over_the_clean_slab's_highest_atom_but_H_ang": [4.5, 3.32, 2.09, 3.32], "largest_move_of_a_slab_atom_but_H_ang": 0.06, "bader_charge_e": 0.01, "atoms'_Hirshfeld_moments_muB": [0.0, 0.0, 0.0, 0.0], "moment_of_the_cell_muB": 0.0, "highest_filled_and_lowest_empty_level_on_the_mesh_from_the_vacuum_eV": [-4.34, -2.61], "binding_within_the_cluster_lifted_off_and_frozen_eV": 5.03, "binding_of_that_frozen_cluster_to_the_slab_eV": 1.66, "distance_to_its_periodic_image_ang": 8.0, "atoms_from_its_middle_ang": ["Ag -0.29 -0.28 1.20", "Ag 1.61 -1.75 0.01", "Ag 0.35 0.33 -1.22", "Ag -1.67 1.70 0.01"], "nearest_slab_atoms_ang": ["O 0.75 0.84 -3.33", "H -1.81 0.73 -2.45", "H 1.50 1.46 -3.35", "H 0.37 -2.11 -2.49", "H -0.72 2.63 -2.45", "H 2.78 -1.01 -2.46", "O -0.02 -1.82 -3.33", "O -1.86 0.40 -3.36", "Al 1.11 -0.73 -4.25"]}}, "states_in_HSE06+D3(BJ)": {"flat": {"moment_of_the_cell_muB": 0.0, "highest_filled_and_lowest_empty_level_on_the_mesh_from_the_vacuum_eV": [-4.31, -2.64]}, "heaped": {"moment_of_the_cell_muB": 0.0, "highest_filled_and_lowest_empty_level_on_the_mesh_from_the_vacuum_eV": [-4.36, -2.33]}, "clean slab": {"band_edges_from_the_vacuum_on_a_3x3_mesh_through_Gamma_eV": [-6.32, -0.63]}, "D3's_part_of_heaped_less_flat_which_can_jump_with_coordination_eV": 0.31}, "lone_adatom": {"binding_against_the_free_atom_eV": {"r²SCAN+rVV10": 0.64, "PBEsol": 0.45, "rev-vdW-DF2": 0.47, "HSE06+D3(BJ)": 0.53}, "in_r²SCAN+rVV10": {"each_atom's_nearest_in_the_slab_ang": ["O 2.32, H 2.60"], "heights_over_the_clean_slab's_highest_atom_but_H_ang": [2.27], "largest_move_of_a_slab_atom_but_H_ang": 0.05, "bader_charge_e": -0.03, "atoms'_Hirshfeld_moments_muB": [0.8], "moment_of_the_cell_muB": 1.0, "highest_filled_and_lowest_empty_level_on_the_mesh_from_the_vacuum_eV": [-4.14, -2.84]}}, "free_atom's_unpaired_electrons": {"r²SCAN+rVV10": 1.0, "PBEsol": 1.0, "rev-vdW-DF2": 1.0, "HSE06+D3(BJ)": 1.0}, "bulk_metal_cohesive_energy_eV": {"r²SCAN+rVV10": 3.17, "PBEsol": 3.09, "rev-vdW-DF2": 2.77}, "clean_slab_in_r²SCAN+rVV10": {"band_edges_from_the_vacuum_on_a_3x3_mesh_through_Gamma_eV": [-5.57, -0.57]}, "other_runs": "Those of the lone adatom, the clean slab and the other references are in this pair's record of two atoms, and each smaller cluster's in its own.", "run_times": ["relaxations with a learned potential, and not DFT, 5 runs (158 atoms): 1 to 27 s each on one shared H100.", "search for a cluster's structures on the learned potential PET-MAD-S v1.6.0 (158 atoms): 744 s on 8 vCPUs (Intel Xeon).", "search for a cluster's structures on the learned potential PET-OMat-S v1.0.0 (158 atoms): 1,237 s on 8 vCPUs (Intel Xeon).", "r²SCAN+rVV10 points of a first look at a cluster, in the DFT code, 7 runs (158 atoms): 91 to 387 s each on 8 vCPUs (AMD EPYC, AMD EPYC 9755, Intel Xeon).", "r²SCAN+rVV10 points of a first look at a cluster (first steps chosen on PET-MAD-S v1.6.0, corrected to them), in the DFT code, 5 runs (158 atoms): 142 to 371 s each on 8 vCPUs (AMD EPYC, Intel Xeon).", "r²SCAN+rVV10 points of a first look at a cluster (first steps chosen on PET-OMat-S v1.0.0, corrected to them), in the DFT code, 5 runs (158 atoms): 105 to 273 s each on 8 vCPUs (AMD EPYC, Intel Xeon).", "r²SCAN+rVV10 points that relax a cluster (first steps chosen on PET-MAD-S v1.6.0, corrected to them), in the DFT code, 3 runs (158 atoms): 35 to 88 s each on 8 vCPUs (AMD EPYC, Intel Xeon).", "r²SCAN+rVV10 points that relax a cluster, in the DFT code, 4 runs (158 atoms): 26 to 39 s each on 8 vCPUs (AMD EPYC).", "r²SCAN+rVV10 points that relax a cluster (first steps chosen on PET-OMat-S v1.0.0, corrected to them), in the DFT code (158 atoms): 61 s on 8 vCPUs (AMD EPYC).", "r²SCAN+rVV10 points that relax a cluster, with the search for lower states (first steps chosen on PET-MAD-S v1.6.0, corrected to them), in the DFT code, 2 runs (158 atoms): 572 to 869 s each on 16 vCPUs (AMD EPYC, Intel Xeon).", "r²SCAN+rVV10 points that relax a cluster, with the search for lower states, in the DFT code, 2 runs (158 atoms): 303 to 495 s each on 16 vCPUs (AMD EPYC).", "PBEsol points that relax a cluster, with the search for lower states (first steps chosen on PET-MAD-S v1.6.0, corrected to them), in the DFT code (158 atoms): 167 s on 16 vCPUs (Intel Xeon).", "rev-vdW-DF2 points that relax a cluster, with the search for lower states (first steps chosen on PET-MAD-S v1.6.0, corrected to them), in the DFT code (158 atoms): 441 s on 16 vCPUs (Intel Xeon).", "HSE06+D3(BJ) single point of a cluster on its slab, with the search for lower states, in the DFT code, 2 runs (158 atoms): 984 to 1,832 s each on 32 vCPUs (AMD EPYC, AMD EPYC 9755).", "r²SCAN+rVV10 single points of a cluster lifted off its slab, with the search for lower states, in the DFT code, 2 runs (4 atoms): 109 to 129 s each on 8 vCPUs (AMD EPYC 9755).", "PBEsol points that relax a cluster, with the search for lower states, in the DFT code (158 atoms): 231 s on 16 vCPUs (Intel Xeon 6975P-C).", "rev-vdW-DF2 points that relax a cluster, with the search for lower states, in the DFT code (158 atoms): 142 s on 16 vCPUs (AMD EPYC)."]}